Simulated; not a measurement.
{"film": "amorphous In–Ga–Zn oxide (In:Ga:Zn = 1:2:1)", "defect": "one added O", "series": "Added O atoms in amorphous In–Ga–Zn oxide (In:Ga:Zn = 1:2:1), from site to site", "method": "Plane-wave PAW DFT in our DFT code, at the one k-point (¼, ¼, ¼) and at the film's own fixed lattice. r²SCAN found the structures, with the middle of a smooth cutoff at 330 eV in the searches and then at 540 eV. HSE06, DD-PBE0 and HISS are single points at those structures, at 510 eV. DD-PBE0 has 1/ε∞ = 0.287 of exact exchange, by the film's calculated ε∞, and HISS is a double range-separated hybrid. An even number of electrons was relaxed without spin, and then tested for a lower magnetic state in r²SCAN, but in the hybrids only at a peroxide's saddles with a narrow gap. \"HSE06, relaxed\" is no single point, but has each structure converged again in HSE06. At each charge DFT relaxed starting structures about the site. Where a first round of those gave a form of the wanted sort, with an even number of electrons, a learned potential proposed more. The lowest form of that sort was taken, which needn't be the lowest in the cell. Where hops were searched, it then settled, step by step, into any lower minimum that it reaches with its charge kept, either over less than 0.2 eV or, if that minimum is no hop away, by a way no higher than its lowest hop. The film wasn't annealed about it. At −2 the added O is an oxide ion like the rest, and is taken to be the one that is left over when all O are matched to the perfect film's sites by the least movement. At 0 two O are bonded, as a peroxide. The first starts lay within about 3.5 Å of the chosen O, and were followed wherever they relaxed to. The charge −1, which has one hole within 4.2 Å of the added O, was searched from their forms. A single hole counts as trapped if two atoms have at least 0.45 of its spin in r²SCAN, by Hirshfeld's moments. r²SCAN tends to spread a hole, and to distort the film too little about it. It may find none where a hybrid would, and the hybrids' single points may bind one too weakly. That, or a missed form, would make the correlation energy U too low. So a hole was also relaxed in HSE06 directly, with the metals pushed back from one O near the defect, and the spin set there. It began from r²SCAN's lowest minimum, or from the form with no hole, and r²SCAN's starts may include its result. In \"HSE06, relaxed\", levels and comparisons between sites take the lower of the two forms, unless that hole went over 4.2 Å away. Where it's over 0.1 eV the lower, those comparisons leave out the other methods' values that involve this charge, as a film's means always do. They leave out those values in every method where HSE06's hole didn't stay at the defect, and r²SCAN's lies over 0.2 eV above one that spread or went elsewhere. A hop moves the defect by over 1.5 Å, or changes which anions are bonded to each other. It keeps its charge all the way, and in r²SCAN has a barrier back of at least 0.15 eV. Ways on which the charge leaves for a band weren't aimed at, and don't count. An oxide ion often moves by pushing on the next, so any O within 3 Å of it may make that move. But where the spare's own place moves no more than 1.5 Å, it's called a rearrangement, and isn't ranked among the ion's hops. A peroxide's paths were searched without spin, so a lower one on which its two holes part would be missed. A hop's barrier is r²SCAN's highest saddle over the start, with no zero-point energy or correction for images. Where it has several, those within 0.1 eV of that one were tested too, and some lower ones, as where its prefactor is large. So was every saddle at which a peroxide's bond is over 1.6 Å long, or shared with a third O, as the hybrids raise those. Its rate adds the waiting time over any of them that lengthens the wait by a quarter or more in some method. An untested one may still be the slowest. A rate is along that one way, and counts no time in any minimum but the start. A hop's end may fall further. A single hop may be undone, so these aren't the activation energies of diffusion. Climbing-image nudged elastic bands (NEBs) ran towards the likeliest neighbouring minima. A saddle was sought at each hump, and any that converged was relaxed down both sides, until saddles, or NEBs with no hump, joined the two ends, or a few rounds had run. The lowest hops found are given, with each sort of end in turn. Rates are from harmonic transition-state theory with quantum modes and no thermal expansion, times Skodje and Truhlar's tunnelling factor for a parabolic barrier. A prefactor is one saddle's rate divided by exp(−barrier/kT), so it includes the zero-point energy, which the barrier leaves out. Every method's rate has r²SCAN's prefactor, in which any other mode within 15 cm⁻¹ of zero counts as 15. The modes are the whole cell's, at the lower cutoff. Structures and charges are r²SCAN's. A way that was still unjoined after a few rounds of NEBs was dropped, unless those put it under every joined hop, in which case more were run. In, Ga and Zn count as bonded to O, F or N within 2.65, 2.35 and 2.5 Å, and to Cl within 0.35 more. Two anions are bonded within 2.1 Å, or 2.3 with Cl. A metal's count of O leaves out an added O₂. Its bond to O is broken or made if it passes that length by 0.15 Å on both sides.", "film's_making": "The film is modelled by 8 cubic, periodic and stoichiometric cells of 171 atoms, with no surface and no hydrogen of their own. A learned potential cooled each from a melt, at 10 K/ps from 1,900 to 700 K, at no pressure. r²SCAN relaxed the cells to zero pressure, though a cube keeps a shear stress of about 1 GPa, and aged them: it put a vacancy (neutral, and +2) or a proton at each O, or a hydride beside each metal atom, relaxed, undid that and relaxed again, and kept any form that was over 0.04 eV lower with no O–O or metal–metal bond. A wider search can still find lower ones. A sputtered or ALD film isn't made so, and its structure may differ.", "known_errors": "At 14 sites of seven such defects in two compositions, r²SCAN's search was repeated with about twice the starts and paths. Two, of F and Cl in an O's place, found lower starts and hadn't ended. Of the others' 14 lowest barriers, eight stayed within 0.05 eV, and six fell, by 3 to 23%, so a lower hop is often missed. Converged again in cells four times as large, in r²SCAN at the lower cutoff, 13 barriers moved by 0.06 eV (root mean square; 4% of their mean), and one of them by about 20%. Another, which moves 26 atoms, didn't converge there. At the same structures, 94 r²SCAN barriers, none of them O₂'s, differed in VASP by 0.05 eV (root mean square; 4% of their mean), and the oxide ion's by 9%. Against the RPA at the same structures, 131 barriers of F, Cl, N₂ and the oxide ion differed by 8% in r²SCAN, 4% in HSE06, 5% in DD-PBE0 and 14% in HISS (root mean squares, over their mean of 1.3 eV). But 31 of a peroxide were on average 5% under the RPA's in r²SCAN, and 28% over it in HSE06, 33% in DD-PBE0 and 55% in HISS. These defects' prefactors weren't tested, and nor was the harmonic approximation.", "lab_check": "We know of no measured barrier or rate that is surely this defect's, so these values are unchecked.", "cell": {"atoms": "In18 Ga36 Zn18 O99", "side_Å": 13.02, "film's_density_g/cm³": 5.66}, "site": "cell 6, site 138, an O that was chosen at random, apart from its cell's others", "charges": [{"charge": "−2", "start": {"it_is": "an oxide ion", "its_anions": [{"atom": "O", "its_metals_(and_how_many_O_each_has)": "Ga at 1.88 Å (6 O), Ga at 1.90 Å (5 O), Ga at 1.91 Å (5 O)", "Bader_charge_e": -1.32}]}, "other_charges'_lowest_forms,_with_electrons_at_the_conduction_edge": {"0": {"away_Å": 8.6, "over_this_start,_with_that_move_but_no_barrier_eV": {"r²SCAN": 1.84, "HSE06": 2.32, "DD-PBE0": 3.25, "HISS": 3.22, "HSE06, relaxed": 2.37}}, "−1": {"away_Å": 0.2, "over_this_start,_with_that_move_but_no_barrier_eV": {"r²SCAN": 0.93, "HSE06": 1.28, "DD-PBE0": 1.73, "HISS": 1.71, "HSE06, relaxed": 1.3}}}, "search": "22 relaxations at neighbouring places, 23 NEBs and 29 saddles, some of which may be the same", "hops": [{"hop": "the spare oxide ion moves on", "the_spare's_place_moves,_whichever_O_takes_it,_by_Å": 5.74, "saddles_on_the_way": 2, "film's_change": {"furthest_move": "O by 1.99 Å", "move_over_0.5_Å": "3 O and 1 Ga", "bonds_broken": "1 In–O, 3 Ga–O and 1 Zn–O", "bonds_made": "2 In–O, 3 Ga–O and 1 Zn–O"}, "saddle": {"its_unstable_mode_moves_most": "O", "moving_O's_metals": "In at 2.06 Å (6 O), Ga at 2.08 Å (5 O), In at 2.17 Å (6 O)", "atoms_within_3.5_Å_of_the_moving_O_xyz": "O 0.00 0.00 0.00; In 1.33 -1.32 0.86; Ga -1.69 -0.59 -1.07; In 1.48 1.59 -0.01; Ga -1.57 1.72 1.11; O -2.57 0.48 0.17; O 2.43 -0.08 -1.07; Zn 0.99 -0.30 -2.44; O -0.88 0.15 -2.51; O -0.34 -1.49 2.27; O 0.11 2.45 1.35; O -1.87 -2.14 -0.01; O 2.58 0.36 1.61; O 0.49 2.57 -1.63; In -2.38 -0.99 1.79; O 0.90 -3.21 -0.28", "imaginary_wavenumber_cm⁻¹": 77}, "end": {"it_is": "an oxide ion", "its_anions": [{"atom": "O", "its_metals_(and_how_many_O_each_has)": "Ga at 1.97 Å (5 O), In at 2.13 Å (6 O), In at 2.13 Å (6 O)", "Bader_charge_e": -1.32}]}, "end_over_the_start_eV": {"r²SCAN": 0.52, "HSE06": 0.58, "DD-PBE0": 0.57, "HISS": 0.58, "HSE06, relaxed": 0.58}, "barrier_eV": {"r²SCAN": 0.69, "HSE06": 0.75, "DD-PBE0": 0.75, "HISS": 0.77, "HSE06, relaxed": 0.76}, "barrier's_range_across_methods": {"eV": 0.08, "percent_of_their_mean": 11}, "repeats": [{"method": "Exact exchange with RPA correlation in our DFT code, on r²SCAN's orbitals, with a screening cutoff of 200 eV and at the same k-point and structures. The program warns of so coarse a mesh, but in one InGaZnO₄ cell a 2×2×2 one moved a level and two barriers of vacancies or H by under 0.01 eV (about 1% of a barrier).", "barrier_eV": 0.73}], "zero-point_change_eV": 0.0, "rates": {"100 °C": {"prefactor_THz": 2.6, "log10_of_the_rate_per_second": {"r²SCAN": 3.1, "HSE06": 2.2, "DD-PBE0": 2.3, "HISS": 2.0, "HSE06, relaxed": 2.2}, "range_in_decades": 1.1}, "250 °C": {"prefactor_THz": 2.7, "log10_of_the_rate_per_second": {"r²SCAN": 5.8, "HSE06": 5.2, "DD-PBE0": 5.2, "HISS": 5.0, "HSE06, relaxed": 5.1}, "range_in_decades": 0.8}, "400 °C": {"prefactor_THz": 2.8, "log10_of_the_rate_per_second": {"r²SCAN": 7.3, "HSE06": 6.8, "DD-PBE0": 6.8, "HISS": 6.7, "HSE06, relaxed": 6.8}, "range_in_decades": 0.6}}}, {"hop": "the spare oxide ion moves on", "the_spare's_place_moves,_whichever_O_takes_it,_by_Å": 4.11, "saddles_on_the_way": 2, "film's_change": {"furthest_move": "O by 2.27 Å", "move_over_0.5_Å": "6 O", "bonds_broken": "2 In–O, 1 Ga–O and 2 Zn–O", "bonds_made": "1 In–O, 1 Ga–O and 2 Zn–O"}, "saddle": {"its_unstable_mode_moves_most": "O", "moving_O's_metals": "Zn at 1.78 Å (3 O), Ga at 1.85 Å (5 O)", "atoms_within_3.5_Å_of_the_moving_O_xyz": "O 0.00 0.00 0.00; Zn 0.38 0.97 -1.44; Ga 0.92 0.29 1.57; O -0.82 0.92 2.24; O 2.43 -0.67 0.76; Ga 2.31 -1.31 -0.99; O -1.18 0.43 -2.62; Ga -1.93 1.91 1.21; O 1.09 -1.38 -2.49; O 2.19 1.62 1.94; O -2.39 2.35 -0.59", "imaginary_wavenumber_cm⁻¹": 122}, "end": {"it_is": "an oxide ion", "its_anions": [{"atom": "O", "its_metals_(and_how_many_O_each_has)": "Zn at 1.95 Å (4 O), Ga at 1.96 Å (5 O), Ga at 2.07 Å (5 O), In at 2.09 Å (6 O)", "Bader_charge_e": -1.31}]}, "end_over_the_start_eV": {"r²SCAN": 0.44, "HSE06": 0.45, "DD-PBE0": 0.44, "HISS": 0.42, "HSE06, relaxed": 0.44}, "barrier_eV": {"r²SCAN": 1.19, "HSE06": 1.32, "DD-PBE0": 1.35, "HISS": 1.45, "HSE06, relaxed": 1.32}, "barrier's_range_across_methods": {"eV": 0.27, "percent_of_their_mean": 20}, "zero-point_change_eV": -0.06, "rates": {"100 °C": {"prefactor_THz": 900.0, "log10_of_the_rate_per_second": {"r²SCAN": -1.1, "HSE06": -2.9, "DD-PBE0": -3.3, "HISS": -4.6, "HSE06, relaxed": -2.9}, "range_in_decades": 3.6}, "250 °C": {"prefactor_THz": 800.0, "log10_of_the_rate_per_second": {"r²SCAN": 3.5, "HSE06": 2.1, "DD-PBE0": 1.9, "HISS": 0.9, "HSE06, relaxed": 2.2}, "range_in_decades": 2.6}, "400 °C": {"prefactor_THz": 770.0, "log10_of_the_rate_per_second": {"r²SCAN": 6.0, "HSE06": 5.0, "DD-PBE0": 4.8, "HISS": 4.0, "HSE06, relaxed": 5.0}, "range_in_decades": 2.0}}}], "barriers_of_the_other_hops_that_were_found,_in_r²SCAN_at_the_lower_cutoff_eV": [1.27, 1.86, 2.21]}, {"charge": "0", "start": {"it_is": "a peroxide ion", "bonds": ["O–O at 1.483 Å"], "its_anions": [{"atom": "O", "its_metals_(and_how_many_O_each_has)": "Ga at 1.92 Å (4 O), Zn at 2.11 Å (5 O)", "Bader_charge_e": -0.71}, {"atom": "O", "its_metals_(and_how_many_O_each_has)": "Ga at 1.92 Å (4 O), In at 2.21 Å (5 O)", "Bader_charge_e": -0.7}]}, "other_charges'_lowest_forms,_with_electrons_at_the_conduction_edge": {"−1": {"away_Å": 8.6, "over_this_start,_with_that_move_but_no_barrier_eV": {"r²SCAN": -0.91, "HSE06": -1.04, "DD-PBE0": -1.52, "HISS": -1.51, "HSE06, relaxed": -1.07}}, "−2": {"away_Å": 8.6, "over_this_start,_with_that_move_but_no_barrier_eV": {"r²SCAN": -1.84, "HSE06": -2.32, "DD-PBE0": -3.25, "HISS": -3.22, "HSE06, relaxed": -2.37}}}, "search": "36 relaxations at neighbouring places, 24 NEBs and 28 saddles, some of which may be the same", "hops": [{"hop": "the O–O bond passes to another pair of O", "saddles_on_the_way": 2, "film's_change": {"furthest_move": "O by 1.32 Å", "move_over_0.5_Å": "2 O, 1 Zn, 1 In and 1 Ga", "bonds_broken": "1 Ga–O and 2 Zn–O", "bonds_made": "1 In–O, 1 Ga–O and 1 Zn–O"}, "saddle": {"its_unstable_mode_moves_most": "O", "bonds": ["O–O at 1.936 Å", "O–O at 1.907 Å"], "its_anions": [{"atom": "O", "its_metals_(and_how_many_O_each_has)": "Ga at 1.95 Å (5 O), Zn at 2.12 Å (4 O), Ga at 2.21 Å (5 O)", "Bader_charge_e": -0.7}, {"atom": "O", "its_metals_(and_how_many_O_each_has)": "Ga at 1.86 Å (4 O), Ga at 1.95 Å (4 O), In at 2.25 Å (5 O)", "Bader_charge_e": -1.06}, {"atom": "O", "its_metals_(and_how_many_O_each_has)": "Ga at 1.91 Å (5 O), In at 2.20 Å (5 O), Ga at 2.22 Å (5 O)", "Bader_charge_e": -1.02}], "moving_O's_metals": "Ga at 1.95 Å (5 O), Zn at 2.12 Å (4 O), Ga at 2.21 Å (5 O)", "atoms_within_3.5_Å_of_the_moving_O_xyz": "O 0.00 0.00 0.00; O -1.77 0.67 0.22; O 1.39 -1.27 -0.45; Ga -0.61 -0.35 1.81; Zn 0.06 1.50 -1.50; Ga -1.77 -0.69 -1.13; O -1.36 -2.29 -0.31; O -0.75 -0.14 -2.57; Ga 0.42 -2.83 -0.72; O 0.43 -1.87 2.27; O -0.06 0.97 2.91; O 1.81 1.47 -2.08; In 2.33 -0.48 -2.34; Ga 3.02 -1.29 0.62; O -2.22 -1.06 2.46", "imaginary_wavenumber_cm⁻¹": 288}, "end": {"it_is": "a peroxide ion", "bonds": ["O–O at 1.471 Å"], "its_anions": [{"atom": "O", "its_metals_(and_how_many_O_each_has)": "Ga at 1.92 Å (4 O), Ga at 2.05 Å (4 O), In at 2.42 Å (6 O)", "Bader_charge_e": -0.76}, {"atom": "O", "its_metals_(and_how_many_O_each_has)": "Ga at 2.02 Å (5 O), Zn at 2.09 Å (5 O)", "Bader_charge_e": -0.66}]}, "end_over_the_start_eV": {"r²SCAN": 0.19, "HSE06": 0.16, "DD-PBE0": 0.15, "HISS": 0.11, "HSE06, relaxed": 0.16}, "barrier_eV": {"r²SCAN": 0.77, "HSE06": 1.12, "DD-PBE0": 1.19, "HISS": 1.37, "HSE06, relaxed": 1.11}, "barrier's_range_across_methods": {"eV": 0.6, "percent_of_their_mean": 54}, "repeats": [{"method": "Exact exchange with RPA correlation in our DFT code, on r²SCAN's orbitals, with a screening cutoff of 200 eV and at the same k-point and structures. The program warns of so coarse a mesh, but in one InGaZnO₄ cell a 2×2×2 one moved a level and two barriers of vacancies or H by under 0.01 eV (about 1% of a barrier).", "barrier_eV": 0.82}], "zero-point_change_eV": 0.0, "rates": {"100 °C": {"prefactor_THz": 6.3, "log10_of_the_rate_per_second": {"r²SCAN": 2.4, "HSE06": -2.3, "DD-PBE0": -3.3, "HISS": -5.6, "HSE06, relaxed": -2.2}, "range_in_decades": 8.1}, "250 °C": {"prefactor_THz": 6.3, "log10_of_the_rate_per_second": {"r²SCAN": 5.4, "HSE06": 2.0, "DD-PBE0": 1.3, "HISS": -0.4, "HSE06, relaxed": 2.1}, "range_in_decades": 5.8}, "400 °C": {"prefactor_THz": 6.3, "log10_of_the_rate_per_second": {"r²SCAN": 7.1, "HSE06": 4.4, "DD-PBE0": 3.9, "HISS": 2.6, "HSE06, relaxed": 4.5}, "range_in_decades": 4.5}}}], "barriers_of_the_other_hops_that_were_found,_in_r²SCAN_at_the_lower_cutoff_eV": [0.93, 1.06, 1.66, 1.7], "notes": ["In r²SCAN, HSE06, DD-PBE0, HISS and relaxed HSE06, another charge's lowest form lies under the top of every hop that was found, so it may sooner change its charge in a film that has free electrons. Doing so in place may take more."]}], "note_on_the_runs": "A run of rough relaxations has up to four, with the time of all and the steps of the longest.", "run_times": ["rough r²SCAN relaxations of a search, in our DFT code, 15 runs (172 atoms): 332 to 1,146 s each on 4 vCPUs (AMD EPYC, Intel Xeon).", "rough r²SCAN bands, with their saddles and descents, in our DFT code, 47 runs (172 atoms): 288 to 6,289 s each on 4 vCPUs (AMD EPYC, Intel Xeon).", "r²SCAN saddle search and single point, in our DFT code, 3 runs (172 atoms): 189 to 413 s each on 8 vCPUs (AMD EPYC).", "single points in HSE06, DD-PBE0, HISS, with the search for lower states, in our DFT code, 4 runs (172 atoms): 41 to 59 s each on one H100.", "HSE06 saddle search and single point, in our DFT code (172 atoms): 31 s on one H100.", "r²SCAN relaxation and single point, in our DFT code, 3 runs (172 atoms): 244 to 351 s each on 8 vCPUs (Intel Xeon).", "HSE06 relaxation and single point, in our DFT code, 2 runs (172 atoms): 22 to 29 s each on one H100.", "the whole cell's rough r²SCAN force constants, by finite differences, in our DFT code, 4 runs (172 atoms): 196 to 294 s each on one H100.", "the whole cell's rough r²SCAN force constants, by finite differences, in our DFT code (172 atoms): 10,659 s on 4 vCPUs (AMD EPYC).", "single points in HSE06, DD-PBE0, HISS, with the search for lower states, in our DFT code, 2 runs (172 atoms): 878 to 964 s each on 16 vCPUs (AMD EPYC).", "HSE06 saddle search and single point, in our DFT code, 2 runs (172 atoms): 1,064 to 2,197 s each on 16 vCPUs (AMD EPYC, Intel Xeon).", "single point with r²SCAN, then the RPA, in our DFT code, 4 runs (172 atoms): 97 to 101 s each on one H100.", "HSE06 relaxation and single point, in our DFT code (172 atoms): 588 s on 16 vCPUs (Intel Xeon)."]}